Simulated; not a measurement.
{"material": "P6₃/mmc NiSb(10-11) on C2/c SrGa₄O₇(110)", "family": "metals on semiconductors and insulators", "design": {"substrate": "SrGa4O7", "film": "NiSb", "fit": 1}, "method": "One abrupt interface between two stoichiometric slabs in vacuum, at 0 K, with the film strained to the substrate. Indices are on the axes of each space group's standard setting. Each crystal was relaxed beforehand in r²SCAN+rVV10 in VASP. The learned potential PET-MAD ranked its faces and endings, and with D3 chose the arrangement, and but for magnetic metals and some other magnets set the film's thinning and inner displacements and each slab's far face, which DFT holds as they are. r²SCAN+rVV10 in our DFT code (PAW, 480 eV, dipole correction) relaxed up to 6 Å on each side of the interface, and the same atoms of each slab alone, for up to three pairs of endings. The values are those of the pair with the highest work of separation less the cost of its two cuts, which is the potential's less what the bare slabs gain in DFT. Band edges are those of the unstrained bulk crystals in HSE06, plus any spin–orbit shift from r²SCAN in VASP, lined up by the atoms' potentials in each slab's middle, and followed to the interface along any field there.", "check_against_measurements": {"summary": "The barriers were compared with published measurements on 249 pairs, whatever face was measured and with a pair's two barriers related by its measured gap, and were 0.45 eV off for electrons and 0.53 for holes (root mean square), with the largest misses on wide gaps. Their differences between two substrates under one metal beat predicting none, though for electrons only narrowly without the gaps of over 5 eV, but those between two metals on one substrate didn't: they were 0.44 eV off against 0.38, though 70% of those measured at 0.2 eV or more had the right sign. The works were compared with those of 62 pairs, mostly from liquid drops on ceramics or glass and then raised by 28% (the median by which the solid metals' calculated surface energies exceed their liquids' measured surface tensions), and were 0.76 J/m² too high on average, most of all on nitrides, SiC and diamond, and their differences were worse than predicting none (1.04 against 0.54 J/m²). The dipole is unchecked. Where two metals' barriers were calculated to differ by 0.65 eV or more, the measured difference was typically a third of that, so a ranking of metals is the calculation's, and may not hold in real contacts. The 25 electron barriers that were calculated at 0.6 eV or less, with 1.5 eV or more for holes, were 0.5 eV too low on average. About a fifth of the library was added after this comparison: most of its magnets, ordered alloys and semimetals, every crystal of over 24 atoms, and those with Pr, Nd or a noble gas. Eleven electron barriers with those metals, seven of them Cr's, were then 0.77 eV off, or 0.43 without Cr on BN, which was 2.2 eV too low. Three more were stopped unfinished.", "properties": {"electron barrier": {"bar": "missed, with an error in a change of substrate of 0.63 eV, against a bar of 0.40 and 1.31 for predicting no change", "least_change_taken_as_resolved": "0.65 eV"}, "hole barrier": {"bar": "missed, with an error in a change of substrate of 0.80 eV, against a bar of 0.40 and 1.71 for predicting no change", "least_change_taken_as_resolved": "0.8 eV"}}, "failed": {"a barrier's change between two metals on one substrate": "an error of 0.44 eV, against a bar of 0.40 and 0.38 for predicting no change", "work of separation": "an error in a change of 1.04 J/m², against a bar of 0.45 and 0.54 for predicting no change"}}, "known_limit": "Against measurements of liquid metals on crystals with a gap, this method's works of separation did worse than predicting no change. They are those of ideal, clean faces, and can be many times the measured ones, above all on diamond, SiC and nitrides.", "warnings": ["Nothing tests how far the two crystals would react in time, or whether this interface could be grown. Other faces, endings or oxygen contents can give very different values."], "substrate": {"formula": "SrGa4O7", "space_group": "C2/c", "lattice_lengths_A": [13.459, 9.214, 5.705], "face": "(110)", "cells_in_the_ending": 1, "outer_planes_before_relaxing": "GaO, O₂ at 0.6 Å, Sr at 0.9 Å, GaO at 1.4 Å", "on_the_relaxed_bare_face": "each element's outermost atom lies at a depth of 0.0 Å for O, 0.6 Å for Ga and 0.8 Å for Sr", "hse06_gap_eV": 4.37, "r2scan_rvv10_gap_without_spin_orbit_coupling_eV": 3.16, "spin_orbit_coupling_included": true, "bare_ionisation_energy_eV": 7.29, "bare_electron_affinity_eV": 2.91}, "film": {"formula": "NiSb", "space_group": "P6_3/mmc", "lattice_lengths_A": [3.915, 3.915, 5.102], "face": "(10-11)", "cells_in_the_ending": 1, "outer_planes_before_relaxing": "Ni, NiSb at 1.3 Å, Sb at 1.6 Å, Ni at 2.8 Å", "on_the_relaxed_bare_face": "each element's outermost atom lies at a depth of 0.0 Å for Ni and 0.8 Å for Sb", "note": "The lattice lengths are the unstrained crystal's, and the bare levels the strained film's.", "bare_work_function_eV": 4.37}, "fit": "4 cells of NiSb(10-11) on 2 of SrGa₄O₇(110), with [1-10-1] along [1-10], in 90.7 Å² and 224 atoms; the film is strained by −1.0% and −4.5% in the plane and +2.7% along its normal", "values": {"electron_barrier_eV": 0.91, "hole_barrier_eV": 3.47, "work_of_separation_J_per_m2": 1.4, "shortest_distance_across_A": 1.83, "interface_dipole_eV": 0.55}, "standard_errors": {}, "definitions": {"electron_barrier_eV": "The substrate's conduction edge less the Fermi level.", "hole_barrier_eV": "The Fermi level less the substrate's valence edge.", "work_of_separation_J_per_m2": "The energy to part the interface into two relaxed slabs, with the film still strained.", "shortest_distance_across_A": "The shortest distance between an atom of the substrate and one of the film.", "interface_dipole_eV": "How far joining raises the film's levels against the substrate's, from where a common vacuum level puts them."}, "search": ["the learned potential PET-MAD, with D3's dispersion, relaxed 32 placings of 2 pairs of endings, and has a work of separation of 1.46 J/m² for this one", "SrGa₄O₇ ends, before relaxing and in one cell of its face, in GaO, O₂ at 0.6 Å, Sr at 0.9 Å, GaO at 1.4 Å", "NiSb ends, before relaxing and in one cell of its face, in Ni, NiSb at 1.3 Å, Sb at 1.6 Å, Ni at 2.8 Å"], "other_endings": ["in the same DFT with NiSb ending in NiSb, Sb at 0.5 Å, Ni at 1.6 Å, NiSb at 2.9 Å, which ranks 0.57 J/m² behind: electron barrier 1.21 eV, hole barrier 3.17 eV, dipole +0.56 eV and work of separation 0.83 J/m², with a bare work function of 4.68 eV for NiSb and Ni–O nearest across (its joined cell's furthest atom, of O, moved 0.44 Å)"], "bonding": "shortest distance across 1.83 Å (Ni–O, the film's atom first); contacts within 1.17 times their covalent radii and 0.7 Å of both atoms' shortest: Ni–O 4.4 per nm² at 1.83–2.07 Å, Sb–O 1.1 per nm² at 2.10 Å, Ni–Ga 3.3 per nm² at 2.33–2.74 Å, Sb–Ga 1.1 per nm² at 2.66 Å, Sb–Sr 1.1 per nm² at 3.54 Å", "structure": {"cell_A": [[-1.822, 7.949, 0.0], [-11.411, 0.0, 0.0], [0.0, 0.0, 50.4]], "symbols": "O Ga O O Sr O Ga Ga O O Ga O O Ga O O Ga Ga O Sr O O Ga O O Ga O O Sr O Ga Ga O O Ga O O Ga O O Ga Ga O Sr O O Ga O O Ga O O Sr O Ga Ga O O Ga O O Ga O O Ga Ga O Sr O O Ga O O Ga O O Sr O Ga Ga O O Ga O O Ga O O Ga Ga O Sr O O Ga O O Ga O O Sr O Ga Ga O O Ga O O Ga O O Ga Ga O Sr O O Ga O O Ga O O Sr O Ga Ga O O Ga O O Ga O O Ga Ga O Sr O O Ga O Sb Ni Sb Ni Sb Ni Sb Ni Sb Ni Sb Ni Sb Ni Sb Ni Sb Ni Sb Ni Sb Ni Sb Ni Sb Ni Sb Ni Sb Ni Sb Ni Sb Ni Sb Ni Sb Ni Sb Ni Sb Ni Sb Ni Sb Ni Sb Ni Sb Ni Sb Ni Sb Ni Sb Ni Sb Ni Sb Ni Sb Ni Sb Ni Sb Ni Sb Ni Sb Ni Sb Ni Sb Ni Sb Ni Sb Ni Sb Ni", "substrate_atoms": 144, "positions_from_the_learned_potential_A": [[-2.51, 6.52, 7.22], [-6.74, 5.74, 7.78], [-3.18, 2.22, 7.78], [-5.45, 6.93, 8.01], [-5.14, 1.06, 8.07], [-6.65, 4.14, 8.58], [-3.76, 6.58, 8.59], [-2.69, 3.32, 9.04], [-3.82, 4.86, 9.38], [-2.97, 7.88, 9.58], [-5.43, 4.12, 10.04], [-5.11, 2.35, 10.22], [-2.23, 2.75, 10.73], [-1.82, 0.98, 10.88], [-6.11, 5.15, 11.34], [-3.48, 0.22, 11.41], [-4.67, 1.59, 11.82], [-5.4, 6.52, 12.28], [-0.63, 0.9, 12.35], [-2.22, 4.22, 12.8], [-3.74, 6.19, 12.98], [-4.03, 2.57, 13.18], [-2.55, 7.47, 13.6], [-6.6, 6.7, 13.69], [-6.4, 3.74, 14.72], [-4.74, 2.97, 14.8], [-3.26, 7.87, 15.23], [-3.55, 4.24, 15.43], [-5.07, 6.22, 15.61], [-4.83, 1.59, 16.06], [-1.89, 3.91, 16.13], [-0.79, 0.88, 16.61], [-1.98, 2.27, 17.03], [-6.88, 5.32, 17.04], [-3.65, 1.52, 17.52], [-5.07, 7.7, 17.69], [-0.4, 0.13, 18.23], [-1.82, 6.31, 18.4], [-4.29, 2.51, 18.88], [-3.49, 5.56, 18.89], [-4.67, 6.95, 19.31], [-3.58, 3.91, 19.79], [-6.34, 6.24, 19.85], [-0.4, 1.61, 20.3], [-1.92, 3.58, 20.48], [-4.03, 7.91, 20.69], [-6.43, 4.86, 21.11], [-4.77, 4.09, 21.2], [-4.58, 1.13, 22.23], [-2.92, 0.36, 22.31], [-1.44, 5.26, 22.74], [-1.72, 1.63, 22.94], [-3.25, 3.61, 23.12], [-4.78, 6.88, 23.5], [-5.76, 1.31, 23.64], [-6.44, 6.19, 24.09], [-1.88, 7.62, 24.58], [-5.09, 2.69, 24.6], [-3.6, 6.88, 24.95], [-3.2, 5.13, 25.22], [-6.05, 5.44, 25.69], [-5.75, 3.65, 25.98], [-2.48, 0.07, 26.14], [-1.7, 3.13, 26.57], [-2.96, 4.48, 26.9], [-1.94, 1.41, 27.24], [-4.54, 3.63, 27.41], [-6.3, 7.25, 27.41], [-5.9, 1.15, 28.09], [-2.46, 5.76, 28.1], [-4.67, 2.33, 28.85], [-3.18, 1.26, 28.54], [-8.22, 6.52, 7.22], [-12.45, 5.74, 7.78], [-8.88, 2.22, 7.78], [-11.16, 6.93, 8.01], [-10.85, 1.06, 8.07], [-12.36, 4.14, 8.58], [-9.46, 6.58, 8.59], [-8.4, 3.32, 9.04], [-9.53, 4.86, 9.38], [-8.67, 7.88, 9.58], [-11.13, 4.12, 10.04], [-10.81, 2.35, 10.22], [-7.94, 2.75, 10.73], [-7.53, 0.98, 10.88], [-11.82, 5.15, 11.34], [-9.18, 0.22, 11.41], [-10.38, 1.59, 11.82], [-11.11, 6.52, 12.28], [-6.34, 0.9, 12.35], [-7.92, 4.22, 12.8], [-9.45, 6.19, 12.98], [-9.73, 2.57, 13.18], [-8.26, 7.47, 13.6], [-12.3, 6.7, 13.69], [-12.11, 3.74, 14.72], [-10.44, 2.97, 14.8], [-8.97, 7.87, 15.23], [-9.25, 4.24, 15.43], [-10.78, 6.22, 15.61], [-10.54, 1.59, 16.06], [-7.59, 3.91, 16.13], [-6.5, 0.88, 16.61], [-7.69, 2.27, 17.03], [-12.59, 5.32, 17.04], [-9.35, 1.52, 17.52], [-10.78, 7.7, 17.69], [-6.1, 0.13, 18.23], [-7.53, 6.31, 18.4], [-10.0, 2.51, 18.88], [-9.19, 5.56, 18.89], [-10.38, 6.95, 19.31], [-9.29, 3.91, 19.79], [-12.04, 6.24, 19.85], [-6.1, 1.61, 20.3], [-7.63, 3.58, 20.48], [-9.73, 7.91, 20.69], [-12.14, 4.86, 21.11], [-10.48, 4.09, 21.2], [-10.28, 1.13, 22.23], [-8.62, 0.36, 22.31], [-7.15, 5.26, 22.74], [-7.43, 1.63, 22.94], [-8.95, 3.61, 23.12], [-10.48, 6.92, 23.55], [-11.47, 1.31, 23.63], [-12.15, 6.22, 24.06], [-7.6, 7.61, 24.57], [-10.79, 2.68, 24.61], [-9.29, 6.88, 25.0], [-8.92, 5.11, 25.22], [-11.74, 5.48, 25.66], [-11.44, 3.71, 25.93], [-9.94, 7.92, 26.32], [-7.44, 3.0, 26.56], [-8.56, 4.46, 26.89], [-7.54, 1.33, 27.38], [-10.22, 3.67, 27.36], [-12.1, 7.23, 27.3], [-0.3, 1.11, 28.01], [-7.9, 5.57, 28.13], [-10.44, 2.36, 28.64], [-9.0, 1.19, 28.56], [-3.66, 4.36, 43.18], [-12.77, 7.94, 42.66], [-3.82, 7.6, 42.66], [-5.04, 5.76, 41.41], [-12.87, 7.85, 40.19], [-3.97, 7.47, 39.97], [-3.18, 5.09, 39.75], [-1.07, 1.24, 38.52], [-4.1, 7.31, 37.34], [-3.3, 4.94, 37.09], [-10.61, 0.58, 36.84], [-2.21, 6.66, 35.64], [-3.4, 4.8, 34.38], [-10.73, 0.43, 34.21], [-3.66, 7.95, 33.94], [-4.91, 6.12, 32.78], [-10.85, 0.27, 31.61], [-3.73, 7.69, 31.36], [-2.7, 5.71, 30.15], [-0.84, 1.52, 29.99], [-11.76, 2.38, 43.18], [-9.46, 5.96, 42.66], [-11.92, 5.62, 42.66], [-1.74, 3.78, 41.41], [-9.56, 5.87, 40.19], [-12.07, 5.49, 39.97], [-11.28, 3.1, 39.75], [-11.0, 7.2, 38.52], [-12.2, 5.33, 37.34], [-11.4, 2.95, 37.09], [-9.12, 6.54, 36.84], [-10.32, 4.68, 35.64], [-11.53, 2.81, 34.47], [-9.26, 6.4, 34.16], [-11.77, 5.99, 33.91], [-1.54, 4.13, 32.71], [-9.37, 6.34, 31.49], [-11.87, 5.9, 31.25], [-11.06, 3.54, 31.03], [-10.74, 7.86, 30.08], [-8.45, 0.39, 43.18], [-6.15, 3.97, 42.66], [-8.61, 3.63, 42.66], [-9.84, 1.79, 41.41], [-6.26, 3.88, 40.19], [-8.76, 3.5, 39.97], [-7.98, 1.11, 39.75], [-7.69, 5.21, 38.52], [-8.89, 3.34, 37.34], [-8.1, 0.96, 37.09], [-5.81, 4.55, 36.84], [-7.01, 2.69, 35.64], [-8.21, 0.82, 34.44], [-5.94, 4.41, 34.22], [-8.46, 4.03, 34.02], [-9.68, 2.16, 32.79], [-6.16, 4.36, 31.54], [-8.61, 3.93, 31.49], [-7.66, 1.64, 31.23], [-7.62, 5.58, 29.93], [-6.97, 6.35, 43.18], [-2.84, 1.98, 42.66], [-5.31, 1.64, 42.66], [-8.35, 7.75, 41.41], [-2.95, 1.89, 40.19], [-5.45, 1.51, 39.97], [-6.49, 7.07, 39.75], [-4.38, 3.23, 38.52], [-5.58, 1.35, 37.34], [-6.61, 6.93, 37.09], [-2.51, 2.57, 36.84], [-3.7, 0.7, 35.64], [-6.74, 6.78, 34.46], [-2.59, 2.41, 34.21], [-5.11, 2.05, 33.98], [-6.29, 0.17, 32.79], [-2.61, 2.15, 31.61], [-5.19, 1.89, 31.37], [-6.27, 7.43, 31.01], [-4.02, 3.81, 30.6]], "relaxed_positions_A": [[-2.51, 6.52, 7.22], [-6.74, 5.74, 7.78], [-3.18, 2.22, 7.78], [-5.45, 6.93, 8.01], [-5.14, 1.06, 8.07], [-6.65, 4.14, 8.58], [-3.76, 6.58, 8.59], [-2.69, 3.32, 9.04], [-3.82, 4.86, 9.38], [-2.97, 7.88, 9.58], [-5.43, 4.12, 10.04], [-5.11, 2.35, 10.22], [-2.23, 2.75, 10.73], [-1.82, 0.98, 10.88], [-6.11, 5.15, 11.34], [-3.48, 0.22, 11.41], [-4.67, 1.59, 11.82], [-5.4, 6.52, 12.28], [-0.63, 0.9, 12.35], [-2.22, 4.22, 12.8], [-3.74, 6.19, 12.98], [-4.03, 2.57, 13.18], [-2.55, 7.47, 13.6], [-6.6, 6.7, 13.69], [-6.4, 3.74, 14.72], [-4.74, 2.97, 14.8], [-3.26, 7.87, 15.23], [-3.55, 4.24, 15.43], [-5.07, 6.22, 15.61], [-4.83, 1.59, 16.06], [-1.89, 3.91, 16.13], [-0.79, 0.88, 16.61], [-1.98, 2.27, 17.03], [-6.88, 5.32, 17.04], [-3.65, 1.52, 17.52], [-5.07, 7.7, 17.69], [-0.4, 0.13, 18.23], [-1.82, 6.31, 18.4], [-4.29, 2.51, 18.88], [-3.49, 5.56, 18.89], [-4.67, 6.95, 19.31], [-3.58, 3.91, 19.79], [-6.34, 6.24, 19.85], [-0.4, 1.61, 20.3], [-1.92, 3.58, 20.48], [-4.03, 7.91, 20.69], [-6.43, 4.86, 21.11], [-4.77, 4.09, 21.2], [-4.58, 1.13, 22.23], [-2.92, 0.36, 22.31], [-1.44, 5.26, 22.74], [-1.72, 1.63, 22.94], [-3.25, 3.61, 23.12], [-4.8, 6.86, 23.48], [-5.77, 1.3, 23.64], [-6.45, 6.18, 24.1], [-1.9, 7.64, 24.57], [-5.11, 2.72, 24.55], [-3.61, 6.89, 24.93], [-3.18, 5.15, 25.17], [-6.01, 5.44, 25.71], [-5.73, 3.64, 25.98], [-2.53, 0.11, 26.07], [-1.67, 3.17, 26.5], [-2.95, 4.5, 26.86], [-1.9, 1.45, 27.1], [-4.47, 3.55, 27.35], [-6.15, 7.15, 27.54], [-5.78, 1.11, 28.04], [-2.54, 5.83, 28.04], [-4.59, 2.31, 28.86], [-2.97, 1.3, 28.58], [-8.22, 6.52, 7.22], [-12.45, 5.74, 7.78], [-8.88, 2.22, 7.78], [-11.16, 6.93, 8.01], [-10.85, 1.06, 8.07], [-12.36, 4.14, 8.58], [-9.46, 6.58, 8.59], [-8.4, 3.32, 9.04], [-9.53, 4.86, 9.38], [-8.67, 7.88, 9.58], [-11.13, 4.12, 10.04], [-10.81, 2.35, 10.22], [-7.94, 2.75, 10.73], [-7.53, 0.98, 10.88], [-11.82, 5.15, 11.34], [-9.18, 0.22, 11.41], [-10.38, 1.59, 11.82], [-11.11, 6.52, 12.28], [-6.34, 0.9, 12.35], [-7.92, 4.22, 12.8], [-9.45, 6.19, 12.98], [-9.73, 2.57, 13.18], [-8.26, 7.47, 13.6], [-12.3, 6.7, 13.69], [-12.11, 3.74, 14.72], [-10.44, 2.97, 14.8], [-8.97, 7.87, 15.23], [-9.25, 4.24, 15.43], [-10.78, 6.22, 15.61], [-10.54, 1.59, 16.06], [-7.59, 3.91, 16.13], [-6.5, 0.88, 16.61], [-7.69, 2.27, 17.03], [-12.59, 5.32, 17.04], [-9.35, 1.52, 17.52], [-10.78, 7.7, 17.69], [-6.1, 0.13, 18.23], [-7.53, 6.31, 18.4], [-10.0, 2.51, 18.88], [-9.19, 5.56, 18.89], [-10.38, 6.95, 19.31], [-9.29, 3.91, 19.79], [-12.04, 6.24, 19.85], [-6.1, 1.61, 20.3], [-7.63, 3.58, 20.48], [-9.73, 7.91, 20.69], [-12.14, 4.86, 21.11], [-10.48, 4.09, 21.2], [-10.28, 1.13, 22.23], [-8.62, 0.36, 22.31], [-7.15, 5.26, 22.74], [-7.43, 1.63, 22.94], [-8.95, 3.61, 23.12], [-10.49, 6.93, 23.56], [-11.47, 1.32, 23.63], [-12.16, 6.23, 24.06], [-7.61, 7.6, 24.55], [-10.81, 2.73, 24.55], [-9.29, 6.87, 25.02], [-8.9, 5.1, 25.21], [-11.71, 5.53, 25.67], [-11.39, 3.76, 25.91], [-9.92, 7.92, 26.34], [-7.39, 2.99, 26.59], [-8.53, 4.45, 26.89], [-7.47, 1.31, 27.43], [-10.19, 3.66, 27.34], [-12.03, 7.21, 27.4], [-0.28, 1.15, 27.96], [-7.89, 5.59, 28.11], [-10.46, 2.39, 28.68], [-8.98, 1.22, 28.58], [-3.69, 4.31, 43.21], [-12.8, 7.89, 42.69], [-3.86, 7.55, 42.69], [-5.08, 5.71, 41.44], [-12.91, 7.8, 40.22], [-4.0, 7.42, 40.01], [-3.22, 5.03, 39.78], [-1.11, 1.19, 38.55], [-4.13, 7.26, 37.37], [-3.34, 4.89, 37.12], [-10.64, 0.53, 36.87], [-2.25, 6.61, 35.67], [-3.42, 4.76, 34.37], [-10.78, 0.4, 34.23], [-3.69, 7.9, 34.0], [-4.97, 6.08, 32.86], [-10.97, 0.33, 31.47], [-3.8, 7.64, 31.47], [-2.79, 5.7, 30.12], [-1.27, 1.14, 29.75], [-11.8, 2.32, 43.21], [-9.5, 5.9, 42.69], [-11.96, 5.56, 42.69], [-1.77, 3.72, 41.44], [-9.6, 5.81, 40.22], [-12.1, 5.44, 40.01], [-11.32, 3.05, 39.78], [-11.03, 7.15, 38.55], [-12.24, 5.27, 37.37], [-11.44, 2.9, 37.12], [-9.16, 6.49, 36.87], [-10.35, 4.62, 35.67], [-11.56, 2.78, 34.46], [-9.32, 6.35, 34.17], [-11.82, 5.96, 33.9], [-1.54, 4.07, 32.68], [-9.45, 6.32, 31.51], [-11.96, 5.95, 31.26], [-11.06, 3.58, 30.98], [-10.76, 7.88, 30.09], [-8.49, 0.34, 43.21], [-6.19, 3.92, 42.69], [-8.65, 3.58, 42.69], [-9.87, 1.74, 41.44], [-6.29, 3.83, 40.22], [-8.8, 3.45, 40.01], [-8.01, 1.06, 39.78], [-7.72, 5.16, 38.55], [-8.93, 3.29, 37.37], [-8.13, 0.91, 37.12], [-5.85, 4.5, 36.87], [-7.04, 2.64, 35.67], [-8.28, 0.79, 34.44], [-5.99, 4.37, 34.27], [-8.51, 3.96, 34.06], [-9.76, 2.12, 32.75], [-6.19, 4.34, 31.55], [-8.63, 3.94, 31.57], [-7.66, 1.65, 31.25], [-7.7, 5.55, 29.93], [-7.0, 6.3, 43.21], [-2.88, 1.93, 42.69], [-5.34, 1.59, 42.69], [-8.39, 7.7, 41.44], [-2.98, 1.84, 40.22], [-5.49, 1.46, 40.01], [-6.53, 7.02, 39.78], [-4.41, 3.17, 38.55], [-5.62, 1.3, 37.37], [-6.65, 6.87, 37.12], [-2.54, 2.51, 36.87], [-3.73, 0.65, 35.67], [-6.8, 6.73, 34.5], [-2.61, 2.36, 34.24], [-5.14, 2.02, 34.01], [-6.34, 0.15, 32.84], [-2.64, 2.12, 31.6], [-5.18, 1.86, 31.44], [-6.32, 7.4, 31.08], [-4.08, 3.77, 30.6]], "largest_force_eV_per_A": 0.066}, "run_times": ["structure search with the learned potential PET-MAD and D3 (224 atoms): 533 s on 16 vCPUs (Intel Xeon).", "r²SCAN+rVV10 potentials and edges of a bulk crystal in our DFT code (24 atoms): 7 s on 16 vCPUs (AMD EPYC).", "HSE06 band edges of a bulk crystal in our DFT code (24 atoms): 18 s on 60 vCPUs (AMD EPYC).", "r²SCAN+rVV10 relaxation of a slab in our DFT code, 5 runs (80 to 224 atoms): 74 to 1,243 s each on 16 vCPUs (AMD EPYC, Intel Xeon).", "r²SCAN+rVV10 single point of a slab in our DFT code, 2 runs (224 atoms): 386 to 766 s each on 60 vCPUs (AMD EPYC, Intel Xeon).", "r²SCAN+rVV10 single point of a slab in our DFT code, 3 runs (80 to 144 atoms): 126 to 180 s each on 16 vCPUs (AMD EPYC)."]}